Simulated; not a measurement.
{"formula": "Ba3Sr2Ti5O15", "space_group": "C2/m", "property": "relaxed structure and ground state", "method": {"name": "r²SCAN", "program": "dft", "in_general": "The crystal is relaxed with density functional theory in a plane-wave PAW code, using r²SCAN, a meta-GGA functional, with spin. DFT starts from a learned potential's guess (PET-MAD or PET-OMat) where that lies near the starting structure, and from the starting structure too where the guess goes far. A few collinear magnetic orders are tried wherever a moment survives, and the relaxation keeps the starting symmetry unless such an order lowers it. All this is at 0 K, for perfectly ordered crystals, without zero-point energy, spin–orbit coupling, a Hubbard U or long-range dispersion forces.", "caveats": ["The real crystal has Ba and Sr at random. This is an ordered model of it, in a supercell of five formula units, which isn't cubic."]}, "structure": {"cell": {"a": 16.79, "b": 5.602, "c": 6.861, "beta": 105.8}, "sites": [["Ba", "2a", 0, 0, 0], ["Ba", "4i", 0.4002, 0, 0.6016], ["Sr", "4i", 0.1997, 0, 0.8006], ["Ti", "2c", 0, 0, 0.5], ["Ti", "4i", 0.2011, 0, 0.2999], ["Ti", "4i", 0.3978, 0, 0.0995], ["O", "2b", 0, 0.5, 0], ["O", "4f", 0.25, 0.25, 0.5], ["O", "4i", 0.1006, 0, 0.3996], ["O", "4i", 0.2994, 0, 0.1989], ["O", "8j", 0.0523, 0.2475, 0.7002], ["O", "8j", 0.1533, 0.2504, 0.0971]], "relaxed_in": "r²SCAN", "starting_structure": "a guess, made by putting Sr on some of the Ba sites of a supercell of BaTiO3", "before_relaxation": {"space_group": "C2/m", "cell": {"a": 16.793, "b": 5.598, "c": 6.856, "beta": 105.79}, "sites": [["Ba", "2a", 0, 0, 0], ["Ba", "4i", 0.4, 0, 0.6], ["Sr", "4i", 0.2, 0, 0.8], ["Ti", "2c", 0, 0, 0.5], ["Ti", "4i", 0.2, 0, 0.3], ["Ti", "4i", 0.4, 0, 0.1], ["O", "2b", 0, 0.5, 0], ["O", "4f", 0.25, 0.25, 0.5], ["O", "4i", 0.1, 0, 0.4], ["O", "4i", 0.3, 0, 0.2], ["O", "8j", 0.05, 0.25, 0.7], ["O", "8j", 0.15, 0.25, 0.1]]}}, "values": {"volume_Å3_per_atom": 12.42, "density_g_per_cm3": 5.7, "formation_energy_eV_per_atom": -3.418, "cohesive_energy_eV_per_atom": 6.45, "band_gap_eV": 2.2, "least_direct_gap_eV": 2.32, "magnetic_order": "none"}, "notes_on_the_results": {"notes": ["Relaxed Ba₃Sr₂Ti₅O₁₅: space group C2/m, 25 atoms in the primitive cell, 12.42 Å³ per atom, 5.70 g/cm³", "Neighbours: Ba1 and Ba2 have 12 O at 2.79 to 2.85 Å [BaO₁₂ cuboctahedron]. Sr has 12 O at 2.75 to 2.81 Å [SrO₁₂ cuboctahedron]. Ti1, Ti2 and Ti3 have 6 O at 1.95 to 2.01 Å [TiO₆ octahedron]. O1 has 2 Ti at 2.01 Å (180° apart) and 4 Ba (2 at 2.79 and 2 at 2.80 Å). O2 and O6 have 2 Ti at 1.97 to 1.98 Å (178 to 180° apart), 2 Ba at 2.80 to 2.85 Å and 2 Sr at 2.75 to 2.81 Å. O3 and O5 have 2 Ti at 1.98 to 1.99 Å (179 to 180° apart), 1 Sr at 2.76 to 2.80 Å and 3 Ba at 2.80 to 2.83 Å. O4 has 2 Ti at 1.95 and 1.96 Å (180° apart), 3 Sr (1 at 2.79 and 2 at 2.80 Å) and 1 Ba at 2.82 Å. The shortest Sr–Ti distance is 3.40 Å, Ba–Ti 3.42 Å, Ti–Ti 3.91 Å, Ba–Sr 3.95 Å, Ba–Ba 3.95 Å and Sr–Sr 3.96 Å.", "Formation energy: −3.418 eV per atom, from bcc Ba (space group Im-3m), fcc Sr (space group Fm-3m, ferromagnetic in r²SCAN, unlike the real metal; the moments lower it by about 8 meV per atom), ω-Ti (space group P6/mmm, lower in r²SCAN than its usual form) and O₂ molecules.", "Magnetism: no moments survive from a start with parallel spins.", "Band gap (r²SCAN): 2.20 eV, indirect, from the zone-boundary point k = (1, 0, −0.5) to Γ. The least direct gap is 2.32 eV, at a point near k = (0.1, 0.06, 0.11). Here k is in the reciprocal axes of the conventional cell."]}, "run_times": {"this_calculation": ["The learned potential PET-MAD, first guess at the structure, which DFT may not use (25 atoms): 16 s on 4 vCPUs (AMD EPYC).", "r²SCAN single point, 2 runs (25 atoms): 6 s (36 k-points, spin-polarised) and 14 s (144 k-points) on 16 vCPUs (AMD EPYC).", "r²SCAN relaxation (25 atoms, 36 k-points, 4 steps): 9 s on 16 vCPUs (AMD EPYC).", "r²SCAN single point with band energies, 3 runs (25 atoms, 36 k-points): from 11 s (bands at 35 k-points) to 13 s (bands at 86 k-points) on 16 vCPUs (AMD EPYC), summing to 36 s.", "r²SCAN single point with band energies (25 atoms, 36 k-points, bands at 10 k-points): 9 s on 4 vCPUs (AMD EPYC).", "Together these used 19 vCPU-minutes."]}}